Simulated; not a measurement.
{"formula": "Cu2CrTi3S8", "space_group": "R-3m", "property": "plasma frequency and Fermi velocity", "method": {"name": "r²SCAN", "program": "The DFT code and BoltzTraP2 26.3.1", "known_error": "In our tests on 28 metals, its plasma frequencies missed the measured ones by 13% in the median and were mostly too high, most of all in the magnets Fe and FeSn, at 1.7 and 2.6 times the measured."}, "notes": ["BoltzTraP2 interpolated the bands from 132 irreducible k-points. The sums over the Fermi surface are at 300 K, without spin–orbit coupling. The plasma frequency is Drude's, unscreened. All electrons are taken to have one mean free path λ, which isn't calculated. Correlations that make electrons heavier are left out.", "These are the figures of the magnetic order that is given, and can change much with that order.", "The remaining notes are on the crystal's structure and ground state.", "Without a U, r²SCAN can turn an insulating sulfide or selenide with moments into a metal, as r²SCAN did GaV₄S₈ in our tests, though most such metals had no gap in HSE06 either.", "r²SCAN can give a metal moments that are too large, or that the real one lacks, and can choose the wrong order."], "caution": "The crystal's structure or ground state is in some doubt; see the notes after the results.", "structure": {"cell": {"a": 7.005, "c": 17.423}, "sites": [["Cu", "6c", 0, 0, 0.3742], ["Cr", "3a", 0, 0, 0], ["Ti", "9d", 0.5, 0, 0.5], ["S", "6c", 0, 0, 0.2455], ["S", "18h", 0.1587, 0.8413, 0.0843]], "relaxed_in": "r²SCAN", "starting_structure": "a guess, made by putting other elements into another crystal's structure, and relaxing or resizing it with learned potentials"}, "values": {"plasma_frequency_eV": 1.77, "rms_fermi_velocity_1e5_m_per_s": 2.47, "resistivity_times_mean_free_path_1e-16_ohm_m2": 40.9, "lowest_plasma_frequency_eV": 1.13, "highest_plasma_frequency_eV": 2.01, "resistivity_times_mean_free_path_along_best_axis_1e-16_ohm_m2": 32.0, "resistivity_times_mean_free_path_along_worst_axis_1e-16_ohm_m2": 91.8, "spin_polarisation_of_current_percent": 48}, "ground_state": {"method": "r²SCAN", "program": "dft", "energy_above_hull_meV_per_atom": 2, "magnetic_order": "ferrimagnetic", "kind_of_order_is_decided_in_this_method": false}, "notes_on_the_results": {"notes": ["The plasma frequency is 2.01 eV in the ab plane and 1.13 along c, with a root mean square of 1.77.", "The resistivity times λ is 32.0 × 10⁻¹⁶ Ω m² in the ab plane and 91.8 along c, with a harmonic mean of 40.9.", "The mean plasma frequency is 1.52 eV for the majority spin and 0.90 eV for the minority spin, which add in squares. In these sums the two spins have 0.24 and 0.10 states per eV and atom, with root-mean-square velocities of 2.54 and 2.31 × 10⁵ m/s. With one relaxation time, the current's spin polarisation is 48%, in favour of the majority spin.", "The remaining notes are on the crystal's structure and ground state.", "The magnetic order is undecided, since the lowest states are too close to rank with confidence."]}, "run_times": {"this_property": ["r²SCAN single point with band energies, 7 runs (28 atoms, 196 k-points, spin-polarised): from 51 s (bands at 28 k-points) to 1.9 min (bands at 160 k-points) on 16 vCPUs (AMD EPYC), summing to 9.7 min.", "BoltzTraP2, band interpolation and Boltzmann transport, 3 runs (28 atoms, 19 bands): from 3 s (28 irreducible k-points) to 4 s (132 irreducible k-points) on 4 vCPUs (AMD EPYC), summing to 11 s.", "Together these used 2.6 vCPU-hours."]}}